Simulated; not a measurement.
{"material": "amorphous Al₄₉Y₄₂Si₉ oxide", "family": "silicate, aluminate and oxynitride glasses", "design": {"Al": 49, "Mg": 0, "Sr": 0, "La": 0, "Y": 42, "Sc": 0, "Ta": 0, "Ti": 0, "nitrogen": 0}, "nominal_atomic_percent": {"Al": 19.25, "Y": 16.5, "Si": 3.54, "O": 60.71}, "method": "One small cell of this glass, which a learned potential quenched from the melt. r²SCAN in the DFT code relaxed the atoms without spin, in a cell whose volume the potential had set, and HSE06 was run on the result. A gap lies between a cell's highest filled and lowest empty levels at Γ, so tail and defect states count. The formation energy is from the elements' crystals and O₂ and N₂ molecules, with no correction. The quench is many orders of magnitude faster than any real melt's, and the glass has no hydrogen or pores, so a deposited film may be denser or lighter. This composition may crystallise or unmix when it is really melted.", "check_against_measurements": "None of these values has been checked against measurements.", "atoms_in_the_cell": {"Al": 15, "O": 48, "Si": 3, "Y": 13}, "shows_crystalline_order": false, "formation_energy_ev_per_atom": -3.404, "r2scan_gap_ev": 4.387, "hse06_gap_ev": 5.407, "relaxation": {"converged": true, "steps": 8, "energy_change_ev": -0.075, "largest_force_left_ev_per_angstrom": 0.023}, "structure_from_the_learned_potential": {"cubic_cell_side_angstrom": 10.062, "positions_angstrom": {"Al": [[3.509, 9.434, 5.753], [8.659, 9.239, 6.701], [0.799, 1.108, 3.431], [8.586, 6.111, 6.731], [8.186, 1.414, 4.68], [4.364, 5.044, 2.444], [3.947, 4.169, 9.743], [5.646, 9.961, 3.251], [6.113, 7.802, 5.69], [9.262, 5.975, 4.027], [0.381, 3.694, 5.214], [0.925, 8.675, 5.158], [9.085, 6.823, 10.056], [9.766, 9.968, 0.633], [1.599, 9.295, 8.09]], "O": [[5.387, 0.547, 9.617], [9.972, 7.598, 4.182], [7.429, 4.962, 7.52], [5.064, 8.929, 6.654], [8.764, 9.843, 5.052], [2.846, 5.942, 2.63], [0.339, 8.93, 6.877], [7.651, 5.577, 0.139], [2.155, 3.453, 4.989], [0.517, 6.22, 0.693], [7.886, 5.581, 5.069], [0.269, 4.675, 3.579], [7.21, 0.903, 3.289], [0.069, 9.996, 2.356], [7.283, 2.301, 5.872], [2.561, 7.91, 5.5], [5.132, 6.328, 5.959], [6.354, 8.485, 4.104], [1.029, 0.175, 9.511], [2.782, 0.237, 7.19], [0.131, 5.41, 6.069], [7.15, 3.053, 9.231], [5.337, 4.945, 9.012], [4.611, 4.36, 4.032], [4.824, 1.308, 2.236], [8.926, 8.429, 0.611], [2.904, 5.043, 7.163], [5.676, 5.99, 1.872], [6.236, 9.233, 1.64], [8.009, 0.4, 7.744], [7.181, 3.83, 2.108], [8.688, 1.233, 0.44], [1.915, 2.068, 2.425], [0.554, 3.588, 9.746], [2.255, 7.777, 8.666], [2.905, 5.542, 9.815], [3.884, 3.702, 1.389], [9.726, 2.222, 4.29], [9.338, 6.548, 8.343], [0.421, 2.969, 6.951], [8.26, 6.358, 2.511], [4.381, 0.2, 4.477], [4.639, 2.484, 6.196], [3.48, 2.657, 9.049], [5.292, 7.837, 9.528], [7.7, 7.74, 6.575], [3.65, 9.209, 0.954], [1.671, 0.14, 4.614]], "Si": [[7.155, 5.391, 1.798], [6.91, 4.626, 8.991], [5.218, 9.154, 0.358]], "Y": [[8.297, 8.705, 2.952], [1.084, 5.291, 8.382], [2.897, 5.683, 5.049], [6.214, 4.236, 5.613], [3.747, 2.269, 3.941], [6.793, 1.851, 1.221], [3.167, 1.312, 0.699], [2.423, 7.357, 0.846], [5.898, 1.003, 7.382], [1.287, 4.304, 1.663], [4.195, 6.826, 7.984], [2.636, 2.571, 7.059], [9.208, 2.189, 8.613]]}}, "structure_relaxed_by_dft": {"cubic_cell_side_angstrom": 10.062, "positions_angstrom": {"Al": [[3.468, 9.446, 5.723], [8.658, 9.231, 6.706], [0.819, 1.07, 3.433], [8.57, 6.12, 6.725], [8.212, 1.385, 4.682], [4.357, 5.056, 2.442], [3.94, 4.187, 9.749], [5.653, 9.967, 3.254], [6.103, 7.792, 5.677], [9.259, 5.948, 4.055], [0.387, 3.671, 5.207], [0.907, 8.657, 5.168], [9.064, 6.842, 10.043], [9.77, 9.973, 0.618], [1.608, 9.302, 8.088]], "O": [[5.375, 0.556, 9.625], [9.973, 7.577, 4.172], [7.459, 4.932, 7.531], [5.04, 8.922, 6.637], [8.798, 9.815, 5.046], [2.832, 5.944, 2.628], [0.336, 8.91, 6.889], [7.646, 5.586, 0.144], [2.166, 3.48, 4.996], [0.502, 6.225, 0.666], [7.848, 5.58, 5.068], [0.22, 4.629, 3.566], [7.249, 0.879, 3.278], [0.103, 9.964, 2.337], [7.259, 2.268, 5.833], [2.548, 7.894, 5.532], [5.114, 6.326, 5.966], [6.341, 8.484, 4.101], [1.036, 0.173, 9.508], [2.773, 0.254, 7.174], [0.104, 5.425, 6.035], [7.155, 3.058, 9.27], [5.335, 4.939, 8.993], [4.624, 4.365, 4.03], [4.841, 1.326, 2.261], [8.913, 8.445, 0.602], [2.901, 5.034, 7.176], [5.671, 6.007, 1.88], [6.248, 9.255, 1.63], [7.992, 0.4, 7.724], [7.178, 3.841, 2.116], [8.723, 1.257, 0.44], [1.933, 2.056, 2.44], [0.537, 3.626, 9.719], [2.261, 7.788, 8.678], [2.916, 5.578, 9.818], [3.88, 3.718, 1.389], [9.755, 2.177, 4.297], [9.317, 6.583, 8.332], [0.409, 2.97, 6.931], [8.262, 6.356, 2.519], [4.401, 0.227, 4.496], [4.628, 2.504, 6.209], [3.479, 2.667, 9.075], [5.355, 7.869, 9.482], [7.691, 7.742, 6.552], [3.675, 9.189, 0.957], [1.702, 0.092, 4.607]], "Si": [[7.152, 5.402, 1.808], [6.914, 4.627, 9.006], [5.24, 9.15, 0.35]], "Y": [[8.299, 8.69, 2.96], [1.072, 5.345, 8.381], [2.922, 5.674, 5.076], [6.198, 4.215, 5.638], [3.758, 2.28, 3.961], [6.816, 1.847, 1.228], [3.224, 1.304, 0.718], [2.392, 7.36, 0.874], [5.868, 0.951, 7.36], [1.246, 4.28, 1.656], [4.195, 6.855, 7.995], [2.624, 2.604, 7.084], [9.2, 2.224, 8.604]]}}, "run_times": ["a learned potential's quench at 7 K/ps in LAMMPS, 4 melts to a run, 4 runs (400 to 402 atoms): 2,863 to 3,077 s each on 4 vCPUs (AMD EPYC).", "a learned potential's quench of 6 small cells in LAMMPS (79 atoms): 157 s on 4 vCPUs (Intel Xeon).", "r²SCAN relaxation, 6 runs (79 to 81 atoms): 23 to 53 s each on 16 vCPUs (AMD EPYC, Intel Xeon).", "r²SCAN single point, 6 runs (79 to 81 atoms): 6 to 10 s each on 16 vCPUs (AMD EPYC, Intel Xeon).", "HSE06 single point, 6 runs (79 to 81 atoms): 14 to 29 s each on 16 vCPUs (AMD EPYC, Intel Xeon)."]}